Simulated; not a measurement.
{"series": "In clusters on monolayer MoSe₂", "what_changes": "the number of atoms", "about": "These values are gathered from the members' own records, and the series may have further members that aren't given here. A pair of members is compared in the methods that have both. The methods disagree on it if two put it in opposite orders, each by more than any stated margin, and it's otherwise too close to tell if one is within that margin. Signs are counted likewise. A percentage is null where the mean size is within the margin. Agreement between methods doesn't show that they're right.", "quantities": [{"quantity": "binding of the last atom, against a lone adatom, in eV", "methods_and_checks": ["Slab DFT in our DFT code, on the lowest flat and heaped clusters that a search with learned potentials and DFT found. Each semilocal method relaxed those, and any hybrid's or VASP's values are single points. A positive binding is a gain. One that breaks or much stretches a bond of the slab counts as reacted, and is used only where no other was found, or where most clusters react. A cluster is heaped if an atom sits on top of others, or stands over 1.2 Å above one and clearly further from the slab, so an upright one counts. Any other is called flat, and can be tilted, puckered or even three-dimensional. Either may be a saddle. This method missed our own marks against measurements. In r²SCAN+rVV10, dimers' binding on metals had a median error of 47% (0.09 eV; always guessing the measured median gives 34%), too strong in 6 of 14, with the right sign in 10 of 11 changes over 0.1 eV. Lone atoms' binding, nearly all on metals, had a median error of 26% (0.53 eV; always guessing the measured median gives 15%), too strong in 21 of 26, with the right sign in 48 of 62 changes over 0.1 eV. Whether the flat cluster of six is the lower gave the observed wetting in 50 of 59 pairs, and wrongly said 'wets' in 9 and 'does not wet' in 0, while guessing that metals alone are wetted gets 50. No nitride, silica or passivated face was among these. The search can miss a form's lowest cluster, and the slab, its mesh or a sheet's cell can be too small. A search of twice the effort from another seed, on 25 random pairs whose surface mostly stays intact, ended over 0.1 eV lower for 8 of 129 structures and as much higher for 1 (by at most 1.2 eV, or 11% of that one's binding against free atoms). It found 6 forms that the first hadn't, and missed 3. With a denser mesh (and a metal one layer thicker) or a wider sheet, the binding per atom of 12 clusters of four against free atoms moved by at most 0.09 eV (2%). Heaped less flat moved by at most 0.11 eV (10% of its mean size), but for one case whose new search missed the lowest heap, by 2.0 eV."], "members": [{"member": "2 atoms", "note": "Its own record lists doubts.", "r²SCAN+rVV10": 0.31, "PBEsol": 0.37, "rev-vdW-DF2": 0.31, "HSE06+D3(BJ)": 0.06}, {"member": "3 atoms", "note": "Its own record lists doubts.", "r²SCAN+rVV10": 0.65, "PBEsol": 0.75, "rev-vdW-DF2": 0.63}, {"member": "4 atoms", "note": "Its own record lists doubts.", "r²SCAN+rVV10": 1.23, "PBEsol": 1.31, "rev-vdW-DF2": 1.14}, {"member": "5 atoms", "note": "Its own record lists doubts.", "r²SCAN+rVV10": 0.64, "PBEsol": 0.68, "rev-vdW-DF2": 0.57}, {"member": "6 atoms", "note": "Its own record lists doubts.", "r²SCAN+rVV10": 0.98, "PBEsol": 1.2, "rev-vdW-DF2": 0.92}], "agreement": {"margin": 0.05, "all methods": {"on_each_member's_sign": {"agree": 5, "disagree": 0}, "on_each_pair's_order": {"agree": 9, "disagree": 0, "too_close_to_tell": 1}}, "PBEsol against r²SCAN+rVV10": {"on_each_member's_sign": {"agree": 5, "disagree": 0}, "on_each_pair's_order": {"agree": 9, "disagree": 0, "too_close_to_tell": 1}, "mean_difference": 0.1, "mean_absolute_difference_as_percent_of_the_mean_size": 13.1, "mean_absolute_difference_in_changes_between_members_as_percent_of_their_mean_size": 18.3}, "rev-vdW-DF2 against r²SCAN+rVV10": {"on_each_member's_sign": {"agree": 5, "disagree": 0}, "on_each_pair's_order": {"agree": 9, "disagree": 0, "too_close_to_tell": 1}, "mean_difference": -0.048, "mean_absolute_difference_as_percent_of_the_mean_size": 6.3, "mean_absolute_difference_in_changes_between_members_as_percent_of_their_mean_size": 10.6}}}, {"quantity": "heaped less flat, for the whole cluster (positive if flat is lower), in eV", "methods_and_checks": ["Slab DFT in our DFT code, on the lowest flat and heaped clusters that a search with learned potentials and DFT found. Each semilocal method relaxed those, and any hybrid's or VASP's values are single points. A positive binding is a gain. One that breaks or much stretches a bond of the slab counts as reacted, and is used only where no other was found, or where most clusters react. A cluster is heaped if an atom sits on top of others, or stands over 1.2 Å above one and clearly further from the slab, so an upright one counts. Any other is called flat, and can be tilted, puckered or even three-dimensional. Either may be a saddle. This method missed our own marks against measurements. In r²SCAN+rVV10, dimers' binding on metals had a median error of 47% (0.09 eV; always guessing the measured median gives 34%), too strong in 6 of 14, with the right sign in 10 of 11 changes over 0.1 eV. Lone atoms' binding, nearly all on metals, had a median error of 26% (0.53 eV; always guessing the measured median gives 15%), too strong in 21 of 26, with the right sign in 48 of 62 changes over 0.1 eV. Whether the flat cluster of six is the lower gave the observed wetting in 50 of 59 pairs, and wrongly said 'wets' in 9 and 'does not wet' in 0, while guessing that metals alone are wetted gets 50. No nitride, silica or passivated face was among these. The search can miss a form's lowest cluster, and the slab, its mesh or a sheet's cell can be too small. A search of twice the effort from another seed, on 25 random pairs whose surface mostly stays intact, ended over 0.1 eV lower for 8 of 129 structures and as much higher for 1 (by at most 1.2 eV, or 11% of that one's binding against free atoms). It found 6 forms that the first hadn't, and missed 3. With a denser mesh (and a metal one layer thicker) or a wider sheet, the binding per atom of 12 clusters of four against free atoms moved by at most 0.09 eV (2%). Heaped less flat moved by at most 0.11 eV (10% of its mean size), but for one case whose new search missed the lowest heap, by 2.0 eV."], "members": [{"member": "3 atoms", "note": "Its own record lists doubts.", "r²SCAN+rVV10": 0.4, "PBEsol": 0.36, "rev-vdW-DF2": 0.42}, {"member": "4 atoms", "note": "Its own record lists doubts.", "r²SCAN+rVV10": 0.72, "PBEsol": 0.58, "rev-vdW-DF2": 0.64, "HSE06+D3(BJ)": 0.75, "r²SCAN+rVV10 in VASP": 0.72}, {"member": "5 atoms", "note": "Its own record lists doubts.", "r²SCAN+rVV10": 0.12, "PBEsol": -0.01, "rev-vdW-DF2": 0.12}, {"member": "6 atoms", "note": "Its own record lists doubts.", "r²SCAN+rVV10": 0.03, "PBEsol": -0.25, "rev-vdW-DF2": -0.09, "HSE06+D3(BJ)": 0.31}], "agreement": {"margin": 0.05, "all methods": {"on_each_member's_sign": {"agree": 2, "disagree": 1, "too_close_to_tell": 1}, "on_each_pair's_order": {"agree": 6, "disagree": 0}}, "PBEsol against r²SCAN+rVV10": {"on_each_member's_sign": {"agree": 2, "disagree": 0, "too_close_to_tell": 2}, "on_each_pair's_order": {"agree": 6, "disagree": 0}, "mean_difference": -0.148, "mean_absolute_difference_as_percent_of_the_mean_size": 46.5, "mean_absolute_difference_in_changes_between_members_as_percent_of_their_mean_size": 31.1}, "rev-vdW-DF2 against r²SCAN+rVV10": {"on_each_member's_sign": {"agree": 3, "disagree": 0, "too_close_to_tell": 1}, "on_each_pair's_order": {"agree": 6, "disagree": 0}, "mean_difference": -0.045, "mean_absolute_difference_as_percent_of_the_mean_size": 17.3, "mean_absolute_difference_in_changes_between_members_as_percent_of_their_mean_size": 21.3}, "HSE06+D3(BJ) against r²SCAN+rVV10": {"on_each_member's_sign": {"agree": 1, "disagree": 0, "too_close_to_tell": 1}, "on_each_pair's_order": {"agree": 1, "disagree": 0}, "mean_difference": 0.155, "mean_absolute_difference_as_percent_of_the_mean_size": 41.3, "mean_absolute_difference_in_changes_between_members_as_percent_of_their_mean_size": 36.2}}}]}